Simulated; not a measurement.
{"series": "Single impacts of Ar at 50 eV on bare Si(100), with buckled dimers (p(2×2)), aimed at point 1 of an evenly scattered sequence", "what_changes": "the angle from the normal", "about": "These values are gathered from the members' own records, and the series may have further members that aren't given here. A pair of members is compared in the methods that have both. The methods disagree on it if two put it in opposite orders, each by more than any stated margin, and it's otherwise too close to tell if one is within that margin. Signs are counted likewise. A percentage is null where the mean size is within the margin. Agreement between methods doesn't show that they're right.", "quantities": [{"quantity": "the share of its energy that the projectile takes away, in %", "methods_and_checks": ["Each value is from one trajectory of a neutral atom into a slab at rest, by Born–Oppenheimer dynamics in VASP in the functional that is named. It hasn't been checked against measurements. The periodic cells are small, which can change what leaves and the damage. Such cells were tested against much larger ones with Ar, on a learned potential. Where either cell lost an atom off its top, both lost as many in about 70%. The counts of broken bonds differed by 28% of their mean. Bonds are judged by distance."], "members": [{"member": "0°", "note": "In r²SCAN: The Ar is reflected, and keeps 3.41 eV (6.8% of its energy). Nothing else leaves within 429 fs. Once relaxed, atoms of the slab that have moved by over 1 Å: 11 Si (the deepest began 4.1 Å beneath the host's top), of which 2 took a like atom's place. The furthest move is 4.57 Å. Bonds between its remaining atoms that are broken: 11 Si–Si. New ones: 22 Si–Si (2.36 to 2.72 Å). Its own record lists a doubt.", "r²SCAN": 6.8}, {"member": "30°", "note": "In r²SCAN: The Ar is reflected, and keeps 1.05 eV (2.1% of its energy). Nothing else leaves within 697 fs. Once relaxed, atoms of the slab that have moved by over 1 Å: 14 Si (the deepest began 4.3 Å beneath the host's top). The furthest move is 7.30 Å. Bonds between its remaining atoms that are broken: 18 Si–Si. New ones: 23 Si–Si (2.31 to 2.61 Å). Its own record lists a doubt.", "r²SCAN": 2.1}, {"member": "55°", "note": "In r²SCAN: The Ar is reflected, and keeps 21.93 eV (43.9% of its energy). Nothing else leaves within 529 fs. Once relaxed, atoms of the slab that have moved by over 1 Å: 6 Si (the deepest began 5.5 Å beneath the host's top). The furthest move is 3.70 Å. Bonds between its remaining atoms that are broken: 9 Si–Si. New ones: 14 Si–Si (2.39 to 2.76 Å). Its own record lists a doubt.", "r²SCAN": 43.9}, {"member": "75°", "note": "In r²SCAN: The Ar is reflected, and keeps 43.87 eV (87.7% of its energy). Nothing else leaves within 198 fs. Once relaxed, the slab's remaining atoms are within 0.9 Å of their places, and no bond between them is broken or new.", "r²SCAN": 87.7}]}, {"quantity": "the projectile's greatest depth beneath the host's highest atom, in Å", "methods_and_checks": ["Each value is from one trajectory of a neutral atom into a slab at rest, by Born–Oppenheimer dynamics in VASP in the functional that is named. It hasn't been checked against measurements."], "members": [{"member": "0°", "note": "Its own record lists a doubt.", "r²SCAN": 2.78}, {"member": "30°", "note": "Its own record lists a doubt.", "r²SCAN": 3.26}, {"member": "55°", "note": "Its own record lists a doubt.", "r²SCAN": -0.88}, {"member": "75°", "r²SCAN": -1.37}]}, {"quantity": "the greatest kinetic energy of any of the slab's atoms, in eV", "methods_and_checks": ["Each value is from one trajectory of a neutral atom into a slab at rest, by Born–Oppenheimer dynamics in VASP in the functional that is named. It hasn't been checked against measurements."], "members": [{"member": "0°", "note": "Its own record lists a doubt.", "r²SCAN": 12.03}, {"member": "30°", "note": "Its own record lists a doubt.", "r²SCAN": 23.82}, {"member": "55°", "note": "Its own record lists a doubt.", "r²SCAN": 20.73}, {"member": "75°", "r²SCAN": 3.11}]}, {"quantity": "the potential energy at the step with the greatest force on the projectile, in eV", "methods_and_checks": ["Single points in VASP on structures from one r²SCAN trajectory for each member, counted from the slab at rest and the projectile far away. All the methods share those structures, and what an impact leaves is partly chance, so their agreement doesn't make a jump between members a trend. No such energy has been checked against a measurement."], "members": [{"member": "0°", "note": "Its own record lists a doubt.", "r²SCAN": 15.59, "r²SCAN+rVV10": 15.42, "PBEsol": 14.68, "RPBE": 16.06}, {"member": "30°", "note": "Its own record lists a doubt.", "r²SCAN": 17.09, "r²SCAN+rVV10": 16.95, "PBEsol": 16.41, "RPBE": 17.58}, {"member": "55°", "note": "Its own record lists a doubt.", "r²SCAN": 13.02, "r²SCAN+rVV10": 12.89, "PBEsol": 12.53, "RPBE": 13.53}, {"member": "75°", "r²SCAN": 4.23, "r²SCAN+rVV10": 4.11, "PBEsol": 3.82, "RPBE": 4.54}], "agreement": {"margin": 0.2, "all methods": {"on_each_member's_sign": {"agree": 4, "disagree": 0}, "on_each_pair's_order": {"agree": 6, "disagree": 0}}, "r²SCAN+rVV10 against r²SCAN": {"on_each_member's_sign": {"agree": 4, "disagree": 0}, "on_each_pair's_order": {"agree": 6, "disagree": 0}, "mean_difference": -0.14, "mean_absolute_difference_as_percent_of_the_mean_size": 1.1, "mean_absolute_difference_in_changes_between_members_as_percent_of_their_mean_size": 0.4}, "PBEsol against r²SCAN": {"on_each_member's_sign": {"agree": 4, "disagree": 0}, "on_each_pair's_order": {"agree": 6, "disagree": 0}, "mean_difference": -0.623, "mean_absolute_difference_as_percent_of_the_mean_size": 5.0, "mean_absolute_difference_in_changes_between_members_as_percent_of_their_mean_size": 4.1}, "RPBE against r²SCAN": {"on_each_member's_sign": {"agree": 4, "disagree": 0}, "on_each_pair's_order": {"agree": 6, "disagree": 0}, "mean_difference": 0.445, "mean_absolute_difference_as_percent_of_the_mean_size": 3.6, "mean_absolute_difference_in_changes_between_members_as_percent_of_their_mean_size": 1.5}}}, {"quantity": "the lasting energy of the relaxed slab and of all that left it, in eV", "methods_and_checks": ["Single points in VASP on structures from one r²SCAN trajectory for each member, counted from the slab at rest and the projectile far away. All the methods share those structures, and what an impact leaves is partly chance, so their agreement doesn't make a jump between members a trend. No such energy has been checked against a measurement. The periodic cells are small, which can change what leaves and the damage. Such cells were tested against much larger ones with Ar, on a learned potential. Where either cell lost an atom off its top, both lost as many in about 70%. The counts of broken bonds differed by 28% of their mean. Bonds are judged by distance."], "members": [{"member": "0°", "note": "One k-point couples the damage to its periodic images, so each method's value includes +1.43 eV, by which a shifted 2×2 mesh changes r²SCAN's on the same structures. Its own record lists a doubt.", "r²SCAN": 11.71, "r²SCAN+rVV10": 11.56, "PBEsol": 9.43, "RPBE": 10.31}, {"member": "30°", "note": "One k-point couples the damage to its periodic images, so each method's value includes +1.47 eV, by which a shifted 2×2 mesh changes r²SCAN's on the same structures. Its own record lists a doubt.", "r²SCAN": 9.08, "r²SCAN+rVV10": 9.04, "PBEsol": 7.37, "RPBE": 7.89}, {"member": "55°", "note": "One k-point couples the damage to its periodic images, so each method's value includes +1.07 eV, by which a shifted 2×2 mesh changes r²SCAN's on the same structures. Its own record lists a doubt.", "r²SCAN": 5.15, "r²SCAN+rVV10": 5.03, "PBEsol": 3.89, "RPBE": 4.63}, {"member": "75°", "note": "One k-point couples the damage to its periodic images, so each method's value includes +0.23 eV, by which a shifted 2×2 mesh changes r²SCAN's on the same structures.", "r²SCAN": 0.2, "r²SCAN+rVV10": 0.18, "PBEsol": 0.08, "RPBE": 0.36}], "agreement": {"margin": 0.3, "all methods": {"on_each_member's_sign": {"agree": 3, "disagree": 0, "too_close_to_tell": 1}, "on_each_pair's_order": {"agree": 6, "disagree": 0}}, "r²SCAN+rVV10 against r²SCAN": {"on_each_member's_sign": {"agree": 3, "disagree": 0, "too_close_to_tell": 1}, "on_each_pair's_order": {"agree": 6, "disagree": 0}, "mean_difference": -0.0825, "mean_absolute_difference_as_percent_of_the_mean_size": 1.3, "mean_absolute_difference_in_changes_between_members_as_percent_of_their_mean_size": 1.2}, "PBEsol against r²SCAN": {"on_each_member's_sign": {"agree": 3, "disagree": 0, "too_close_to_tell": 1}, "on_each_pair's_order": {"agree": 6, "disagree": 0}, "mean_difference": -1.34, "mean_absolute_difference_as_percent_of_the_mean_size": 20.5, "mean_absolute_difference_in_changes_between_members_as_percent_of_their_mean_size": 18.0}, "RPBE against r²SCAN": {"on_each_member's_sign": {"agree": 3, "disagree": 0, "too_close_to_tell": 1}, "on_each_pair's_order": {"agree": 6, "disagree": 0}, "mean_difference": -0.738, "mean_absolute_difference_as_percent_of_the_mean_size": 12.5, "mean_absolute_difference_in_changes_between_members_as_percent_of_their_mean_size": 13.9}}}]}